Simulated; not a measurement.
{"formula": "Mg4P6N12Se", "space_group": "I-43m", "property": "effective masses", "method": {"name": "r²SCAN without spin–orbit coupling or phonons, as the bare bands' conductivity masses, averaged over each edge's carriers at 300 K", "program": "The DFT code and BoltzTraP2 26.3.1", "known_error": "We have no test on bands as narrow as its holes', whose masses depend strongly on the functional, and whose real carriers often hop as small polarons, while in our tests the electrons' masses of 12 semiconductors were 8% off HSE06's."}, "notes": ["The distance to the next band is the least at one k-point, among the states within 0.1 eV of the edge.", "Spin–orbit coupling splits a degenerate valence top, and in our tests on nine cubic crystals made the holes' density-of-states mass 1.8 times lighter.", "The remaining notes are on the crystal's structure and ground state.", "The gap in r²SCAN is typically 20 to 30% too narrow, by our tests."], "values": {"electron_mass_mₑ": 0.48, "electron_density_of_states_mass_mₑ": 0.47, "effective_density_of_conduction_states_at_300_K_per_cm3": 8e+18, "conduction_bottom_at": "Γ", "distance_to_the_next_conduction_band_eV": 0.56, "hole_mass_mₑ": 7.2, "hole_density_of_states_mass_mₑ": 18, "effective_density_of_valence_states_at_300_K_per_cm3": 2e+21, "valence_top_at": "Γ", "distance_to_the_next_valence_band_eV": 0.0}, "structure": {"cell": {"a": 8.331}, "sites": [["Mg", "8c", 0.177, 0.177, 0.177], ["P", "12d", 0.25, 0.5, 0], ["N", "24g", 0.1436, 0.1436, 0.4202], ["Se", "2a", 0, 0, 0]], "relaxed_in": "r²SCAN", "starting_structure": "a guess, made by putting other elements into another crystal's structure, and relaxing or resizing it with learned potentials"}, "ground_state": {"method": "r²SCAN", "program": "dft", "energy_above_hull_meV_per_atom": 0, "magnetic_order": "none"}, "notes_on_the_results": {"notes": ["Three bands meet at the valence top."]}, "run_times": {"this_property": ["r²SCAN single point with band energies, 3 runs (23 atoms, 32 k-points): from 7 s (bands at 1 k-point) to 14 s (bands at 16 k-points) on 4 vCPUs (AMD EPYC), summing to 31 s.", "r²SCAN single point with band energies, 4 runs (23 atoms, 32 k-points): from 11 s (bands at 84 k-points) to 53 s (bands at 320 k-points) on 16 vCPUs (AMD EPYC), summing to 2.0 min.", "BoltzTraP2, band interpolation and Boltzmann transport (23 atoms, 7 bands, 272 irreducible k-points): 7 s on 4 vCPUs (Intel Xeon).", "Together these used 35 vCPU-minutes."]}}